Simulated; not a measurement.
{"material": "amorphous Ge₁₆Ga₁₀Te₇₄", "family": "chalcogenide glasses", "design": {"Ge": 16, "As": 0, "Sb": 0, "Si": 0, "Ga": 10, "chalcogens": {"Te": 100}}, "nominal_atomic_percent": {"Ge": 16, "Ga": 10, "Te": 74.0}, "method": "One small cell of this glass, which a learned potential quenched from the melt. r²SCAN-D3 in the DFT code relaxed the atoms without spin, in a cell whose volume the potential had set, and HSE06 was run on the result. A gap lies between a cell's highest filled and lowest empty levels at Γ. The gap without tail states leaves about four orbitals per hundred atoms out of each band. The formation energy is from the elements' crystals, with no correction. The quench is many orders of magnitude faster than any real melt's, and the glass has no hydrogen or pores, so a deposited film may be denser or lighter. This composition may crystallise or unmix when it is really melted. In tests r²SCAN-D3 lowered the potential's resting cells by 20 to 75 meV/atom, so the potential's structures are approximate.", "check_against_measurements": "None of these values has been checked against measurements.", "atoms_in_the_cell": {"Ga": 8, "Ge": 13, "Te": 60}, "shows_crystalline_order": false, "formation_energy_ev_per_atom": -0.009, "r2scan_gap_ev": 0.214, "r2scan_gap_without_tail_states_ev": 0.655, "hse06_gap_ev": 0.299, "hse06_gap_without_tail_states_ev": 0.861, "relaxation": {"converged": true, "steps": 17, "energy_change_ev": -2.048, "largest_force_left_ev_per_angstrom": 0.055}, "structure_from_the_learned_potential": {"cubic_cell_side_angstrom": 14.164, "positions_angstrom": {"Ga": [[6.755, 10.058, 7.634], [1.714, 2.852, 13.481], [1.996, 9.944, 2.419], [5.882, 9.114, 2.319], [12.178, 10.466, 4.726], [7.133, 2.988, 13.184], [12.042, 4.288, 6.616], [8.81, 2.228, 5.861]], "Ge": [[0.639, 10.322, 0.369], [5.035, 2.678, 6.764], [7.494, 6.957, 13.738], [12.364, 10.285, 0.709], [8.098, 13.661, 12.164], [1.619, 3.343, 7.82], [6.208, 9.959, 12.133], [5.857, 1.813, 3.02], [12.882, 10.981, 10.727], [2.454, 9.413, 11.084], [2.043, 1.363, 2.11], [9.912, 8.058, 2.536], [6.673, 13.087, 5.344]], "Te": [[8.915, 12.332, 10.06], [4.213, 6.335, 7.931], [12.068, 13.51, 10.135], [1.173, 3.761, 1.717], [7.931, 7.842, 8.268], [2.885, 4.712, 5.918], [13.689, 2.25, 6.743], [6.732, 1.444, 11.142], [10.659, 0.674, 4.809], [8.281, 11.125, 5.816], [8.317, 10.089, 2.133], [12.009, 2.305, 3.05], [11.372, 9.919, 8.673], [7.155, 13.742, 2.824], [0.543, 0.184, 10.046], [6.674, 12.204, 13.745], [10.189, 0.244, 13.562], [13.565, 1.91, 12.741], [3.236, 1.403, 8.367], [4.252, 11.205, 2.321], [3.318, 11.758, 11.844], [9.235, 2.566, 0.518], [4.354, 9.682, 6.598], [6.213, 11.645, 9.701], [1.549, 12.321, 8.305], [4.192, 12.339, 5.856], [5.379, 7.34, 4.22], [11.456, 6.858, 9.982], [5.094, 7.943, 0.076], [11.731, 11.982, 6.871], [4.529, 7.888, 10.723], [1.053, 12.564, 13.258], [10.986, 8.154, 4.959], [7.167, 3.623, 4.353], [11.05, 4.277, 10.924], [3.589, 1.182, 4.207], [11.504, 4.822, 4.064], [12.491, 4.414, 13.297], [13.135, 6.454, 7.749], [7.146, 0.693, 7.271], [0.581, 13.257, 5.009], [1.035, 4.842, 9.912], [11.373, 11.797, 2.607], [11.055, 11.05, 12.761], [0.224, 13.632, 2.296], [7.801, 6.941, 5.666], [8.632, 8.704, 12.152], [0.969, 7.208, 4.964], [3.484, 0.852, 14.065], [3.036, 4.285, 11.756], [1.108, 9.584, 8.83], [0.847, 8.345, 12.844], [5.133, 3.148, 0.781], [9.748, 3.764, 7.752], [7.2, 5.231, 11.857], [2.444, 7.338, 2.632], [0.722, 10.288, 4.81], [5.891, 4.319, 8.737], [8.615, 5.925, 1.719], [12.016, 7.748, 1.001]]}}, "structure_relaxed_by_dft": {"cubic_cell_side_angstrom": 14.164, "positions_angstrom": {"Ga": [[6.764, 10.187, 7.58], [1.608, 2.957, 13.677], [1.98, 9.729, 2.255], [5.814, 9.404, 2.195], [12.335, 10.176, 4.748], [7.158, 2.772, 13.483], [12.337, 4.294, 6.389], [8.79, 2.301, 5.939]], "Ge": [[0.647, 10.223, 0.234], [5.161, 2.596, 6.867], [7.316, 6.973, 13.775], [12.404, 10.145, 0.602], [8.167, 13.373, 12.41], [1.683, 3.45, 8.131], [5.846, 9.851, 12.092], [5.816, 2.009, 3.195], [12.885, 11.273, 10.611], [2.378, 9.61, 10.842], [2.097, 1.042, 2.323], [9.824, 8.307, 2.453], [6.678, 13.227, 5.245]], "Te": [[8.871, 12.029, 10.222], [4.622, 6.258, 7.72], [12.108, 13.761, 9.863], [1.233, 3.48, 2.098], [7.78, 7.861, 8.156], [2.833, 4.829, 6.189], [13.991, 2.278, 6.73], [6.713, 1.157, 11.523], [10.304, 0.505, 4.642], [8.25, 11.253, 5.727], [8.184, 10.401, 1.604], [12.211, 1.972, 3.231], [11.226, 10.027, 8.75], [7.553, 0.087, 2.784], [0.459, 0.567, 10.302], [6.49, 12.143, 13.999], [10.308, 13.931, 13.808], [13.543, 1.794, 12.999], [3.474, 1.681, 8.922], [4.025, 11.33, 2.135], [3.353, 11.723, 12.061], [9.087, 2.117, 0.918], [4.302, 9.758, 6.589], [6.158, 11.705, 9.669], [2.146, 13.135, 8.53], [4.125, 12.376, 5.588], [5.337, 7.822, 4.327], [11.524, 6.627, 9.648], [4.922, 7.993, 0.113], [12.192, 11.775, 6.817], [4.453, 8.068, 10.529], [0.945, 12.511, 13.15], [11.146, 7.823, 4.85], [7.067, 3.804, 4.549], [11.122, 4.034, 10.527], [3.633, 1.203, 4.48], [11.751, 4.619, 3.805], [12.049, 4.101, 13.188], [13.404, 6.44, 7.582], [7.16, 0.699, 7.348], [0.666, 12.857, 5.184], [1.115, 5.068, 10.139], [11.556, 11.545, 2.638], [11.08, 11.166, 12.762], [0.212, 13.367, 2.491], [7.92, 7.349, 5.424], [8.263, 8.677, 12.038], [0.254, 6.937, 4.119], [3.411, 0.808, 0.005], [2.968, 4.499, 12.113], [1.184, 10.331, 8.651], [0.744, 8.431, 12.499], [4.998, 3.098, 0.903], [9.912, 4.109, 7.419], [7.373, 4.998, 12.174], [2.314, 7.088, 2.242], [0.813, 9.764, 4.706], [6.256, 4.259, 8.658], [8.276, 6.203, 1.943], [11.672, 7.681, 0.698]]}}, "run_times": ["a learned potential's quench at 0.5 K/ps in LAMMPS, 4 melts to a run, 4 runs (400 atoms): 4,257 to 4,960 s each on 4 vCPUs (AMD EPYC, Intel Xeon).", "a learned potential's quench of 6 small cells in LAMMPS (81 atoms): 160 s on 4 vCPUs (Intel Xeon).", "r²SCAN-D3 relaxation, 6 runs (80 to 81 atoms): 181 to 369 s each on 16 vCPUs (AMD EPYC, Intel Xeon).", "r²SCAN-D3 single point, 6 runs (80 to 81 atoms): 10 to 20 s each on 16 vCPUs (AMD EPYC, Intel Xeon).", "HSE06 single point, 6 runs (80 to 81 atoms): 30 to 49 s each on 16 vCPUs (AMD EPYC, Intel Xeon)."]}